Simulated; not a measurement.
{"property": "ideal tensile strength", "host": "W", "host_structure": "bcc", "load": "tension along [1 0 0]", "guest": "La on 1 of 16 W sites", "cell": "W15La", "series": ["The ideal strength of bcc W in tension along [1 0 0], with a guest on 1 of 16 W sites", "The ideal strength of bcc W in tension along [1 0 0], by its share of La on W sites"], "definition": "The crystal is stretched along [1 0 0], which is z, with its atoms and the other five stresses relaxed. The x axis is along [0 1 0]. The guests form an ordered, neutral superlattice, whether or not so much would dissolve. Its planes of guests can set the peak, so a random solution's strength may be quite different. The ideal strength is the first peak of the true stress against the engineering strain, along a path that keeps the cell's periodicity and the symmetry that the load leaves. It is an upper bound for a crystal with no defects, and real ones usually fail far below it.", "method": "r²SCAN, PBEsol and RPBE each relaxed the crystal and followed its own path, in VASP 6.6.1 (a patched build), in a cell of 16 atoms with 432 k-points and Methfessel–Paxton smearing of 0.2 eV. All values are from plane waves to 600 eV and the PAW datasets W_sv_GW and La_GW. Stresses were corrected for the basis's Pulay stress. An optimiser of ours relaxed whatever the load's symmetry leaves free, until what was left should change the stress by about 1% or 0.02 GPa, though a point, even the peak, can be some 6% high where the crystal is about to give way. The highest point was then nudged, within that symmetry, and relaxed again more tightly. A fall of under 2% or 0.12 GPa isn't counted as a peak. The peak is the highest calculated point, so its strain can be off by half a step, and its stress can be about 2% low. The runs had no spin, and at the highest stress a start from parallel moments found no lower state. With no load, the cell was also relaxed from a shake, which found nothing over 0.015 eV lower. The pure host's path, on its own usual k-mesh, was tested near its highest stress, and further back if it was unstable there. The test took the phonons by finite displacements (Phonopy), at the 32 wavevectors of a supercell of 32 atoms with 216 k-points, and long waves in every direction from the elastic constants under that stress. It misses instabilities at other wavevectors, and any that has healed by that strain. Wavevectors are in the conventional cell's reciprocal vectors. There is no spin–orbit coupling, zero-point motion or temperature.", "known_errors": "Values of this sort haven't been checked against measurements. In a sample of cases, a finer k-mesh with less smearing moved most peaks by under 1%, but several metals' by up to 7%. Where a curve pauses, the mesh can also decide whether that pause counts as the first peak, and so change the value severalfold. Single points in a second code, our DFT code, on the same structures gave most peak stresses within 2%, and all over 1 GPa within 6%. A metal's first slope is less certain than its peak. In tests of a metal with a guest, the finer mesh moved changes from the pure host of under 20% by up to 2 percentage points, so a smaller change means little.", "peak_stress_GPa": {"r2SCAN": 25.2, "PBEsol": 24.3, "RPBE": 21.4}, "agreement": "The methods span 3.8 GPa, or 16% of their mean size.", "strain_at_the_peak_percent": {"r2SCAN": 12.5, "PBEsol": 10.9, "RPBE": 11.1}, "how_the_path_ends": {"r2SCAN, PBEsol and RPBE": "The stress passes through a smooth peak."}, "earlier_instability": "Whether a distortion that the path forbids sets in earlier wasn't tested. In r²SCAN, in the pure host, no tested phonon or long wave is clearly unstable at a strain of 12.5%, where the stress is 96% of its highest.", "pure_host_peak_stress_on_the_same_k_points_GPa": {"r2SCAN": 32.3, "PBEsol": 29.8, "RPBE": 27.4}, "change_from_the_pure_host_percent": {"r2SCAN": -22.1, "PBEsol": -18.7, "RPBE": -22.0}, "agreement_on_the_change": "The methods agree on the sign. They span 3.4 percentage points, or 16% of their mean size.", "unstrained_crystal": {"space_group": "Pm-3m (221)", "conventional_cell_to_which_the_indices_refer_as_a_mean_over_the_supercell": {"r2SCAN": {"a_ang": 3.2}, "PBEsol": {"a_ang": 3.184}, "RPBE": {"a_ang": 3.231}}, "volume_that_the_guest_adds_good_to_about_1_r2SCAN_ang3": 8.0, "structure_r2SCAN": {"cell_ang": [[0.0, 6.399, 0.0], [6.399, 0.0, 0.0], [0.0, 0.0, -6.399]], "atoms_ang": ["W 1.623 4.777 -4.777", "W 4.777 1.623 -4.777", "W 0.000 0.000 -3.200", "W 1.623 1.623 -1.623", "W 3.200 0.000 0.000", "W 0.000 3.200 0.000", "W 1.623 1.623 -4.777", "W 3.200 3.200 -3.200", "W 4.777 1.623 -1.623", "W 1.623 4.777 -1.623", "W 3.200 3.200 0.000", "W 4.777 4.777 -4.777", "W 0.000 3.200 -3.200", "W 3.200 0.000 -3.200", "W 4.777 4.777 -1.623", "La 0.000 0.000 0.000"]}}, "path_r2SCAN": {"columns": ["strain_percent", "stress_GPa", "energy_meV_per_atom", "volume_change_percent", "strain_along_x_percent", "strain_along_y_percent", "the_W–W_bond_that_stretches_most_ang"], "rows": ["0.0 | 0.0 | 0.0 | 0.0 | 0.0 | 0.0 | 3.245", "1.0 | 3.86 | 2.0 | 0.5 | -0.3 | -0.3 | 3.282", "2.5 | 9.03 | 11.8 | 1.2 | -0.6 | -0.6 | 3.337", "5.0 | 16.2 | 43.9 | 2.4 | -1.3 | -1.3 | 3.432", "7.5 | 21.8 | 91.2 | 3.4 | -1.9 | -1.9 | 3.531", "10.0 | 25.1 | 149.1 | 4.4 | -2.6 | -2.6 | 3.651", "12.5 | 25.2 | 210.1 | 5.1 | -3.4 | -3.4 | 3.797", "15.0 | 24.3 | 268.4 | 5.6 | -4.2 | -4.2 | 3.943"]}, "path_PBEsol_strain_percent_and_stress_GPa": "0.0 -0.01; 1.0 3.81; 2.5 9.0; 5.0 16.1; 7.5 21.4; 8.8 23.2; 10.0 24.2; 10.9 24.3; 12.5 23.9; 15.0 22.9", "path_RPBE_strain_percent_and_stress_GPa": "0.0 0.01; 1.0 3.4; 2.5 7.98; 5.0 14.3; 7.5 19.0; 8.8 20.4; 10.0 21.2; 11.1 21.4; 12.5 21.1; 15.0 20.4", "at_the_highest_stress_r2SCAN": {"space_group": "P4/mmm (123)", "stresses_xx_yy_zz_yz_xz_xy_GPa_tension_positive": [0.0, 0.0, 25.2, 0.0, 0.0, 0.0], "bonds_in_the_cell_with_their_lengths_unstrained_and_here_ang": ["4 W–W: 3.25 to 3.80", "2 W–La: 3.20 to 3.60", "6 W–W: 3.20 to 3.60", "4 W–W: 3.15 to 3.40", "16 W–W: 2.78 to 2.90", "8 W–La: 2.81 to 2.93", "8 W–W: 2.76 to 2.87", "4 more sets", "12 W–W: 3.20 to 3.09", "4 W–La: 3.20 to 3.09", "8 W–W: 3.15 to 3.03"], "structure": {"cell_ang": [[0.0, 6.185, 0.0], [6.185, 0.0, 0.0], [0.0, 0.0, -7.199]], "atoms_ang": ["W 1.575 4.610 -5.301", "W 4.610 1.575 -5.301", "W 0.000 0.000 -3.600", "W 1.575 1.575 -1.898", "W 3.092 0.000 0.000", "W 0.000 3.092 0.000", "W 1.575 1.575 -5.301", "W 3.092 3.092 -3.600", "W 4.610 1.575 -1.898", "W 1.575 4.610 -1.898", "W 3.092 3.092 0.000", "W 4.610 4.610 -5.301", "W 0.000 3.092 -3.600", "W 3.092 0.000 -3.600", "W 4.610 4.610 -1.898", "La 0.000 0.000 0.000"]}}, "run_times": ["r²SCAN relaxation of the crystal, in VASP, 2 runs (1 atoms): 32 to 237 s each on 16 vCPUs (AMD EPYC).", "r²SCAN relaxations of the crystal with its guest, in VASP (16 atoms): 2,753 s on 32 vCPUs (Intel Xeon).", "r²SCAN relaxations along the path, in VASP, 4 runs (16 atoms): 1,309 to 1,668 s each on 32 vCPUs (AMD EPYC).", "r²SCAN relaxations along the path, in VASP, 2 runs (1 atoms): 268 to 558 s each on 16 vCPUs (AMD EPYC, Intel Xeon).", "r²SCAN phonons and stiffness of the unstrained crystal, in VASP (32 atoms): 3,227 s on 32 vCPUs (AMD EPYC).", "r²SCAN phonons and stiffness of the strained crystal, in VASP (32 atoms): 3,021 s on 32 vCPUs (AMD EPYC).", "r²SCAN single point at the peak, and a trial of moments, in VASP (16 atoms): 1,966 s on 32 vCPUs (AMD EPYC).", "PBEsol relaxation of the crystal, in VASP (16 atoms): 403 s on 32 vCPUs (AMD EPYC).", "PBEsol relaxations along the path, in VASP, 3 runs (16 atoms): 785 to 1,477 s each on 32 vCPUs (AMD EPYC, Intel Xeon).", "PBEsol relaxation of the crystal, in VASP (1 atoms): 34 s on 16 vCPUs (Intel Xeon).", "PBEsol relaxations along the path, in VASP (1 atoms): 265 s on 16 vCPUs (AMD EPYC).", "RPBE relaxation of the crystal, in VASP (16 atoms): 1,175 s on 32 vCPUs (AMD EPYC).", "RPBE relaxations along the path, in VASP, 3 runs (16 atoms): 822 to 1,343 s each on 32 vCPUs (AMD EPYC, Intel Xeon).", "RPBE relaxation of the crystal, in VASP (1 atoms): 74 s on 16 vCPUs (AMD EPYC).", "RPBE relaxations along the path, in VASP (1 atoms): 141 s on 16 vCPUs (Intel Xeon)."]}